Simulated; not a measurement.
{"material": "P6₂22 NbGe₂(0001) on I-42d SiO₂(101)", "family": "metals on semiconductors and insulators", "design": {"substrate": "SiO2 I-42d", "film": "NbGe2", "fit": 1}, "method": "One abrupt interface between two stoichiometric slabs in vacuum, at 0 K, with the film strained to the substrate. Indices are on the axes of each space group's standard setting. Each crystal was relaxed beforehand in r²SCAN+rVV10 in VASP. The learned potential PET-MAD ranked its faces and endings, and with D3 chose the arrangement, and but for magnetic metals and some other magnets set the film's thinning and inner displacements and each slab's far face, which DFT holds as they are. r²SCAN+rVV10 in our DFT code (PAW, 480 eV, dipole correction) relaxed up to 6 Å on each side of the interface, and the same atoms of each slab alone, for up to three pairs of endings. The values are those of the pair with the highest work of separation less the cost of its two cuts, which is the potential's less what the bare slabs gain in DFT. That pair's bare substrate is then looked up in a table, made once beforehand, of the slabs that this library's calculations relaxed for the same cut of that face. The lowest in the same cell and on the same k-mesh is taken, unless one on another mesh, or in a smaller cell that tiles this one, is clearly lower. Any with more paired anions is passed over. The table's slab is run as it stands, in this cell and on this k-mesh, and here it's 1.31 J/m² lower than the search's own. So the work of separation, the substrate's bare levels and the dipole are that slab's. The bare film is the search's own, and may not be its lowest. The field that carries the joined cell's band edges to the interface is still fitted with the search's own slab. Band edges are those of the unstrained bulk crystals in HSE06, plus any spin–orbit shift, lined up by the atoms' potentials in each slab's middle, and followed to the interface along any field there.", "check_against_measurements": {"summary": "The barriers were compared with published measurements on 249 pairs, whatever face was measured and with a pair's two barriers related by its measured gap, and were 0.45 eV off for electrons and 0.53 for holes (root mean square), with the largest misses on wide gaps. Their differences between two substrates under one metal beat predicting none, though for electrons only narrowly without the gaps of over 5 eV, but those between two metals on one substrate didn't: they were 0.44 eV off against 0.38, though 70% of those measured at 0.2 eV or more had the right sign. The works were compared with those of 62 pairs, mostly from liquid drops on ceramics or glass and then raised by 28% (the median by which the solid metals' calculated surface energies exceed their liquids' measured surface tensions), and were 0.76 J/m² too high on average, most of all on nitrides, SiC and diamond, and their differences were worse than predicting none (1.04 against 0.54 J/m²). The dipole is unchecked. Where two metals' barriers were calculated to differ by 0.65 eV or more, the measured difference was typically a third of that, so a ranking of metals is the calculation's, and may not hold in real contacts. The 25 electron barriers that were calculated at 0.6 eV or less, with 1.5 eV or more for holes, were 0.5 eV too low on average. About a fifth of the library was added after this comparison: most of its magnets, ordered alloys and semimetals, every crystal of over 24 atoms, and those with Pr, Nd or a noble gas. Eleven electron barriers with those metals, seven of them Cr's, were then 0.77 eV off, or 0.43 without Cr on BN, which was 2.2 eV too low. Three more were stopped unfinished.", "properties": {"electron barrier": {"bar": "missed, with an error in a change of substrate of 0.63 eV, against a bar of 0.40 and 1.31 for predicting no change", "least_change_taken_as_resolved": "0.65 eV"}, "hole barrier": {"bar": "missed, with an error in a change of substrate of 0.80 eV, against a bar of 0.40 and 1.71 for predicting no change", "least_change_taken_as_resolved": "0.8 eV"}}, "failed": {"a barrier's change between two metals on one substrate": "an error of 0.44 eV, against a bar of 0.40 and 0.38 for predicting no change", "work of separation": "an error in a change of 1.04 J/m², against a bar of 0.45 and 0.54 for predicting no change"}}, "known_limit": "Against measurements of liquid metals on crystals with a gap, this method's works of separation did worse than predicting no change. They are those of ideal, clean faces, and can be many times the measured ones, above all on diamond, SiC and nitrides. Our DFT code often warns that a k-mesh, which is shifted off Γ, lacks the crystal's symmetry. For 107 bulk crystals with that warning, the HSE06 gaps were within 0.1 eV of VASP's. Its effect on the slabs is untested.", "warnings": ["Nothing tests how far the two crystals would react in time, or whether this interface could be grown. Other faces, endings or oxygen contents can give very different values."], "caution": "Some of these results are doubtful; see the notes after them.", "substrate": {"formula": "SiO2", "space_group": "I-42d", "lattice_lengths_A": [4.886, 4.886, 7.298], "face": "(101)", "cells_in_the_ending": 2, "outer_planes_before_relaxing": "O, Si₂O₂ at 1.6 Å, O₂ at 2.0 Å, Si₂O₂ at 2.5 Å", "on_the_relaxed_bare_face": "each element's outermost atom lies at a depth of 0.0 Å for O and 1.2 Å for Si", "hse06_gap_eV": 7.83, "r2scan_rvv10_gap_without_spin_orbit_coupling_eV": 6.53, "spin_orbit_coupling_included": false, "bare_ionisation_energy_eV": 10.01, "bare_electron_affinity_eV": 2.18}, "film": {"formula": "NbGe2", "space_group": "P6_222", "lattice_lengths_A": [4.957, 4.957, 6.768], "face": "(0001)", "cells_in_the_ending": 1, "outer_planes_before_relaxing": "NbGe₂, NbGe₂ at 2.3 Å", "on_the_relaxed_bare_face": "each element's outermost atom lies at a depth of 0.0 Å for Ge and 0.2 Å for Nb", "note": "The lattice lengths are the unstrained crystal's, and the bare levels the strained film's.", "bare_work_function_eV": 4.34}, "fit": "2 cells of NbGe₂(0001) on 2 of SiO₂(101), with [11-20] along [010], in 42.9 Å² and 96 atoms; the film is strained by +2.3% and −1.4% in the plane and +0.0% along its normal", "values": {"electron_barrier_eV": 4.01, "hole_barrier_eV": 3.81, "work_of_separation_J_per_m2": 0.98, "shortest_distance_across_A": 1.88, "interface_dipole_eV": -1.85}, "standard_errors": {"electron_barrier_eV": 0.16, "hole_barrier_eV": 0.16, "interface_dipole_eV": 0.16}, "definitions": {"electron_barrier_eV": "The substrate's conduction edge less the Fermi level.", "hole_barrier_eV": "The Fermi level less the substrate's valence edge.", "work_of_separation_J_per_m2": "The energy to part the interface into two relaxed slabs, with the film still strained.", "shortest_distance_across_A": "The shortest distance between an atom of the substrate and one of the film.", "interface_dipole_eV": "How far joining raises the film's levels against the substrate's, from where a common vacuum level puts them.", "standard_errors": "Rough allowances for tied endings, a field in a slab, charge in r²SCAN's bands or a semimetal's gap on the k-mesh. They aren't statistical, and leave out the method's own error."}, "search": ["the learned potential PET-MAD, with D3's dispersion, relaxed 32 placings of 2 pairs of endings, and has a work of separation of 2.51 J/m² for this one, against its own bare slabs", "SiO₂(101) is made neutral by a partly filled outer plane, and ends, before relaxing and in 2 cells of its face, in O, Si₂O₂ at 1.6 Å, O₂ at 2.0 Å, Si₂O₂ at 2.5 Å", "NbGe₂ ends, before relaxing and in one cell of its face, in NbGe₂, NbGe₂ at 2.3 Å", "NbGe₂ is chiral, and the search may have laid it in either hand"], "other_endings": ["with SiO₂ ending in O, O at 0.4 Å, Si₂O at 0.9 Å, O₂ at 2.5 Å, the search's own cells rank 0.10 J/m² behind in the same DFT, and that pair was taken no further"], "bonding": "shortest distance across 1.88 Å (Nb–O, the film's atom first); contacts within 1.17 times their covalent radii and 0.7 Å of both atoms' shortest: Nb–O 2.3 per nm² at 1.88 Å, Nb–Si 2.3 per nm² at 2.80 Å", "structure": {"cell_A": [[4.886, 0.0, 0.0], [0.0, 8.782, 0.0], [0.0, 0.0, 48.0]], "symbols": "O Si Si O O O O O O Si Si O O Si Si O O O O O O Si Si O O Si Si O O O O O O Si Si O O Si Si O O O O O O Si Si O O Si Si O O O O O O Si Si O Nb Ge Ge Nb Ge Ge Nb Ge Ge Nb Ge Ge Nb Ge Ge Nb Ge Ge Nb Ge Ge Nb Ge Ge Nb Ge Ge Nb Ge Ge Nb Ge Ge Nb Ge Ge", "substrate_atoms": 60, "positions_from_the_learned_potential_A": [[2.98, 2.51, 7.43], [4.62, 6.59, 9.49], [2.4, 2.22, 8.83], [3.55, 5.54, 9.04], [1.16, 1.14, 9.0], [1.74, 3.58, 9.61], [4.25, 8.09, 9.52], [1.18, 6.15, 9.86], [3.54, 1.76, 9.97], [2.33, 4.97, 10.0], [4.84, 0.84, 9.98], [2.95, 5.14, 11.48], [0.5, 0.66, 11.49], [0.0, 0.63, 13.03], [2.44, 5.02, 13.03], [3.66, 8.36, 13.1], [1.22, 3.97, 13.1], [1.92, 6.46, 13.54], [4.36, 2.07, 13.54], [1.22, 0.16, 13.97], [3.66, 4.56, 13.97], [2.44, 7.9, 14.04], [4.89, 3.5, 14.04], [2.97, 7.82, 15.57], [0.53, 3.43, 15.57], [0.0, 3.35, 17.09], [2.44, 7.74, 17.09], [3.66, 2.3, 17.16], [1.22, 6.69, 17.16], [1.92, 0.39, 17.6], [4.36, 4.78, 17.6], [1.22, 2.88, 18.03], [3.66, 7.27, 18.03], [2.44, 1.83, 18.1], [4.89, 6.22, 18.1], [2.97, 1.75, 19.63], [0.53, 6.14, 19.63], [0.0, 6.06, 21.15], [2.44, 1.67, 21.15], [3.66, 5.01, 21.22], [1.22, 0.62, 21.22], [1.92, 3.11, 21.66], [4.36, 7.5, 21.66], [1.21, 5.6, 22.09], [3.67, 1.21, 22.1], [2.44, 4.56, 22.16], [0.0, 0.15, 22.17], [2.97, 4.58, 23.69], [0.52, 8.76, 23.69], [0.14, 8.75, 25.25], [2.3, 4.52, 25.15], [3.89, 7.65, 25.6], [0.93, 3.67, 24.97], [1.97, 5.95, 25.84], [4.43, 1.43, 25.6], [1.47, 8.48, 26.13], [3.38, 3.77, 26.11], [2.57, 7.32, 26.53], [4.77, 2.95, 25.97], [0.61, 2.96, 27.42], [2.01, 0.74, 40.35], [4.41, 2.26, 40.57], [2.04, 3.62, 40.56], [3.23, 2.93, 38.17], [0.74, 1.48, 38.25], [0.82, 4.39, 38.24], [0.78, 2.93, 35.99], [3.25, 1.45, 35.98], [3.2, 4.41, 35.98], [2.01, 0.74, 33.73], [4.45, 2.17, 33.72], [2.0, 3.7, 33.72], [3.23, 2.93, 31.48], [0.78, 1.4, 31.45], [0.79, 4.48, 31.44], [0.79, 2.94, 29.29], [3.15, 1.36, 29.18], [3.2, 4.49, 29.2], [4.45, 5.13, 40.35], [1.97, 6.65, 40.57], [4.48, 8.01, 40.56], [0.78, 7.32, 38.17], [3.19, 5.87, 38.25], [3.26, 8.78, 38.24], [3.22, 7.32, 35.99], [0.8, 5.84, 35.98], [0.76, 0.02, 35.98], [4.44, 5.13, 33.73], [2.01, 6.55, 33.74], [4.44, 8.1, 33.74], [0.78, 7.32, 31.55], [3.22, 5.85, 31.45], [3.23, 0.03, 31.44], [3.21, 7.32, 29.26], [0.75, 5.93, 29.12], [0.76, 8.74, 29.16]], "relaxed_positions_A": [[2.98, 2.51, 7.43], [4.62, 6.59, 9.49], [2.4, 2.22, 8.83], [3.55, 5.54, 9.04], [1.16, 1.14, 9.0], [1.74, 3.58, 9.61], [4.25, 8.09, 9.52], [1.18, 6.15, 9.86], [3.54, 1.76, 9.97], [2.33, 4.97, 10.0], [4.84, 0.84, 9.98], [2.95, 5.14, 11.48], [0.5, 0.66, 11.49], [0.0, 0.63, 13.03], [2.44, 5.02, 13.03], [3.66, 8.36, 13.1], [1.22, 3.97, 13.1], [1.92, 6.46, 13.54], [4.36, 2.07, 13.54], [1.22, 0.16, 13.97], [3.66, 4.56, 13.97], [2.44, 7.9, 14.04], [4.89, 3.5, 14.04], [2.97, 7.82, 15.57], [0.53, 3.43, 15.57], [0.0, 3.35, 17.09], [2.44, 7.74, 17.09], [3.66, 2.3, 17.16], [1.22, 6.69, 17.16], [1.92, 0.39, 17.6], [4.36, 4.78, 17.6], [1.22, 2.88, 18.03], [3.66, 7.27, 18.03], [2.44, 1.83, 18.1], [4.89, 6.22, 18.1], [2.97, 1.75, 19.63], [0.53, 6.14, 19.63], [0.0, 6.06, 21.15], [2.44, 1.67, 21.15], [3.66, 5.01, 21.22], [1.22, 0.62, 21.22], [1.92, 3.11, 21.66], [4.36, 7.5, 21.66], [1.22, 5.6, 22.08], [3.67, 1.21, 22.09], [2.44, 4.56, 22.16], [0.01, 0.15, 22.18], [2.97, 4.59, 23.68], [0.56, 8.75, 23.68], [0.17, 8.74, 25.25], [2.3, 4.53, 25.16], [3.92, 7.65, 25.57], [0.91, 3.7, 24.96], [2.0, 5.95, 25.85], [4.46, 1.43, 25.55], [1.5, 8.49, 26.13], [3.35, 3.73, 26.08], [2.61, 7.33, 26.54], [4.76, 2.95, 25.95], [0.58, 2.97, 27.4], [2.01, 0.73, 40.42], [4.41, 2.25, 40.63], [2.03, 3.61, 40.63], [3.22, 2.92, 38.23], [0.74, 1.47, 38.31], [0.82, 4.38, 38.31], [0.78, 2.92, 36.06], [3.24, 1.45, 36.04], [3.2, 4.4, 36.04], [2.0, 0.72, 33.77], [4.46, 2.15, 33.78], [1.98, 3.7, 33.77], [3.24, 2.9, 31.57], [0.75, 1.4, 31.48], [0.8, 4.47, 31.46], [0.79, 2.93, 29.26], [3.05, 1.36, 29.24], [3.16, 4.43, 29.3], [4.45, 5.12, 40.42], [1.97, 6.64, 40.63], [4.48, 8.0, 40.63], [0.78, 7.32, 38.23], [3.18, 5.86, 38.31], [3.26, 8.77, 38.31], [3.22, 7.31, 36.06], [0.8, 5.84, 36.04], [0.76, 0.01, 36.04], [4.44, 5.12, 33.77], [2.01, 6.54, 33.8], [4.43, 8.09, 33.8], [0.79, 7.31, 31.59], [3.18, 5.83, 31.49], [3.25, 0.02, 31.48], [3.18, 7.3, 29.28], [0.71, 5.99, 29.12], [0.74, 8.71, 29.16]], "largest_force_eV_per_A": 0.065}, "notes_on_the_results": {"warnings": ["The slab of SiO₂ carries a field, by which its levels are put 1.04 eV higher at the interface than in its middle. The values are less sure for that.", "Alone, the slab of SiO₂ has states deep in its gap, as a face that isn't fully reconstructed does. Its bare levels, the dipole and the work may therefore be far from a real surface's, and so may the line-up where the crystals hardly bond.", "Alone, the slab of SiO₂ has rearranged, moving an atom of Si by 2.1 Å. Its bare levels are that slab's, and the work is measured against it.", "The method joins the film to the table's slab again only where under 0.5 J/m² of work is left, so this joined cell is the search's own, and may not be the lowest. A lower one would have a higher work, and could have another line-up and dipole.", "The comparison with measurements had each search's own bare slabs and joined cell, so it doesn't test a work that is found this way."]}, "run_times": ["structure search with the learned potential PET-MAD and D3 (96 atoms): 418 s on 16 vCPUs (AMD EPYC).", "r²SCAN+rVV10 potentials and edges of a bulk crystal in our DFT code (6 atoms): 6 s on 16 vCPUs (AMD EPYC).", "HSE06 band edges of a bulk crystal in our DFT code (6 atoms): 8 s on 16 vCPUs (AMD EPYC).", "r²SCAN+rVV10 relaxation of a slab in our DFT code, 5 runs (36 to 96 atoms): 41 to 272 s each on 16 vCPUs (AMD EPYC, Intel Xeon).", "r²SCAN+rVV10 single point of a slab in our DFT code, 5 runs (36 to 96 atoms): 54 to 391 s each on 16 vCPUs (AMD EPYC, Intel Xeon).", "r²SCAN+rVV10 single point of the table's slab in our DFT code (60 atoms): 39 s on 16 vCPUs (Intel Xeon).", "HSE06 band edges of SiO₂, at listed points and over the zone, in our DFT code (6 atoms): 9 s on 16 vCPUs (AMD EPYC)."]}